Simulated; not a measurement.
{"series": "Local modes of B_Mg–Ti_Mg in rock-salt MgO, by charge", "what_changes": "the charge", "about": "These values are gathered from the members' own records, and the series may have further members that aren't given here. A pair of members is compared in the methods that have both. The methods disagree on it if two put it in opposite orders, each by more than any stated margin, and it's otherwise too close to tell if one is within that margin. Signs are counted likewise. A percentage is null where the mean size is within the margin. Agreement between methods doesn't show that they're right.", "quantities": [{"quantity": "the harmonic wavenumber of the highest local vibrational mode of the defect's light atoms and their neighbours, in cm⁻¹", "methods_and_checks": ["Plane-wave PAW DFT in VASP, by finite displacements, in cells of 64 to 224 sites. Each method relaxes the defect itself, on one fixed lattice. A mode counts as local only outside the host's phonon bands, so a defect with none may still vibrate faster than one whose mode lies in a gap between them. Another method's value is for the mode that is highest in r²SCAN, though it may not be that method's own highest. It's r²SCAN's value times their ratio, which may be from a smaller cell or fewer k-points. A small v is a vacancy. For modes of heavier atoms, r²SCAN passed a check against 45 measured lines in semiconductors, with none in an oxide. It found no mode for one. Its harmonic values of the rest were 2.0% off on average and 9% at worst, and its changes between defects in one host were 8% off, with the right sign in 269 of the 270 that were over 3%. HSE06 was about 2% off, and PBEsol and RPBE 3 to 4% too low."], "members": [{"member": "-1", "note": "In r²SCAN it lies 51% above the host's phonon bands. The light atom with the largest share is B (52%), which is nearest to O at 1.37 Å and Ti at 2.11 Å.", "r²SCAN": 1062.0, "HSE06": 1137.0, "PBEsol": 1014.0, "RPBE": 1000.0}, {"member": "+1", "note": "In r²SCAN it lies 68% above the host's phonon bands. The light atom with the largest share is B (74%), which is nearest to O at 1.39 Å and O at 1.41 Å.", "r²SCAN": 1178.0, "HSE06": 1205.0, "PBEsol": 1147.0, "RPBE": 1146.0}, {"member": "+2", "note": "In r²SCAN it lies 64% above the host's phonon bands. The light atom with the largest share is B (74%), which is nearest to O at 1.41 Å and O at 1.41 Å.", "r²SCAN": 1156.0, "HSE06": 1187.0, "PBEsol": 1144.0, "RPBE": 1134.0}, {"member": "+3", "note": "In r²SCAN it lies 65% above the host's phonon bands. The light atom with the largest share is B (74%), which is nearest to O at 1.40 Å and O at 1.41 Å.", "r²SCAN": 1160.0, "HSE06": 1192.0, "PBEsol": 1150.0, "RPBE": 1141.0}], "agreement": {"margin": 10.0, "all methods": {"on_each_member's_sign": {"agree": 4, "disagree": 0}, "on_each_pair's_order": {"agree": 3, "disagree": 0, "too_close_to_tell": 3}}, "HSE06 against r²SCAN": {"on_each_member's_sign": {"agree": 4, "disagree": 0}, "on_each_pair's_order": {"agree": 5, "disagree": 0, "too_close_to_tell": 1}, "mean_difference": 41.2, "mean_absolute_difference_as_percent_of_the_mean_size": 3.6, "mean_absolute_difference_in_changes_between_members_as_percent_of_their_mean_size": 41.2}, "PBEsol against r²SCAN": {"on_each_member's_sign": {"agree": 4, "disagree": 0}, "on_each_pair's_order": {"agree": 3, "disagree": 0, "too_close_to_tell": 3}, "mean_difference": -25.2, "mean_absolute_difference_as_percent_of_the_mean_size": 2.2, "mean_absolute_difference_in_changes_between_members_as_percent_of_their_mean_size": 37.8}, "RPBE against r²SCAN": {"on_each_member's_sign": {"agree": 4, "disagree": 0}, "on_each_pair's_order": {"agree": 4, "disagree": 0, "too_close_to_tell": 2}, "mean_difference": -33.8, "mean_absolute_difference_as_percent_of_the_mean_size": 3.0, "mean_absolute_difference_in_changes_between_members_as_percent_of_their_mean_size": 39.5}}}]}